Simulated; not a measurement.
{"formula": "K5AuO2Br2", "space_group": "Pbam", "property": "band gap", "method": {"name": "HSE06, without phonons or spin–orbit coupling, but for the values that name the coupling", "program": "dft", "known_error": "In our tests on 150 semiconductors to which it gave 1 to 4 eV, HSE06 missed the measured gap by 0.3 eV on average, and was up to about 1 eV too narrow in ionic ones."}, "notes": ["The change that spin–orbit coupling makes to the gap is from HSE06 made self-consistent with it.", "In our tests on 16 gaps under 4 eV, HSE06 with the coupling was 0.2 eV narrower than measured on average, and it can be 1 eV narrower in an ionic crystal."], "structure": {"cell": {"a": 7.007, "b": 13.632, "c": 5.312}, "sites": [["K", "2a", 0, 0, 0], ["K", "4g", 0.1063, 0.2653, 0], ["K", "4h", 0.1784, 0.604, 0.5], ["Au", "2c", 0, 0.5, 0], ["O", "4g", 0.1863, 0.6123, 0], ["Br", "4h", 0.146, 0.8528, 0.5]], "relaxed_in": "r²SCAN+rVV10", "starting_structure": "a guess, made by putting other elements into another crystal's structure, and relaxing or resizing it with learned potentials"}, "values": {"band_gap_eV": 3.43, "gap_type": "direct", "valence_top_at": "Γ", "conduction_bottom_at": "Γ", "least_direct_gap_eV": 3.43, "band_gap_with_spin_orbit_eV": 3.35, "gap_type_with_spin_orbit": "indirect", "least_direct_gap_with_spin_orbit_eV": 3.38}, "ground_state": {"method": "r²SCAN+rVV10", "program": "dft", "energy_above_hull_meV_per_atom": 0, "band_gap_eV": 2.5, "band_gap_with_spin_orbit_eV": 2.41, "magnetic_order": "none"}, "run_times": {"this_property": ["HSE06 single point with band energies (20 atoms, 30 k-points, bands at 7 k-points): 34 s on 32 vCPUs (Intel Xeon).", "HSE06 single point (20 atoms, 8 k-points): 25 s on 16 vCPUs (Intel Xeon).", "HSE06+SOC single point (20 atoms, 8 k-points): 39 s on 16 vCPUs (AMD EPYC).", "Together these used 35 vCPU-minutes."]}}